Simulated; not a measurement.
{"property": "nucleation of a metal on a surface: a small cluster, flat against heaped", "metal": "W", "atoms": 6, "substrate": "TiN(111), with a full layer of NH in the places of the next N", "series": ["W clusters on TiN(111), with a full layer of NH in the places of the next N, by the number of atoms", "Clusters of 6 atoms on TiN(111), with a full layer of NH in the places of the next N, by the metal", "Clusters of 6 W atoms, by the substrate"], "slab": "The slab was cut from the bulk crystal, with 7 atomic layers, of which 4 are Ti. The lowest 3 are held at the bulk's places. A held layer of O covers its back. Its cell has 120 atoms. The full, ordered layer is an idealised ending.", "method": "Plane-wave PAW DFT, with a dipole correction, a 3×3 k-mesh and 0.15 eV of Gaussian smearing, from which the energies are extrapolated to none. r²SCAN+rVV10 (cutoff 570 eV) chose the structures. RPBE (510 eV) and PBEsol (510 eV) relaxed those again wherever they give a value, with no wider search. All are on r²SCAN+rVV10's lattice. In the DFT code each final energy had a search for lower electronic states with collinear spins, which doesn't try every magnetic order. There is no spin–orbit, zero-point or thermal term, and no vibrations were calculated. The free atom is in each method's lowest state, which needn't be the real atom's.", "search": "The learned potentials PET-MAD-S v1.6.0 and PET-OMat-S v1.0.0 (with D3) and a third one relaxed 614 random, grown and altered starts, some of them as deep as the lone adatom, and any that split or came within 4.3 Å of its periodic image was dropped. r²SCAN+rVV10 at 450 eV on a 2×2 k-mesh shifted off Γ began to relax 22 of their low structures, and went on with 5, of which 4 had the full settings. A potential also chose some of the relaxations' steps, but every structure here ends on DFT's own forces (at most 0.06 eV/Å, or 0.08 in the other relaxed methods).", "definitions": "A cluster is heaped if an atom sits on top of others, or stands over 1.2 Å above one and clearly further from the slab, so an upright one counts. Any other is called flat, and can be tilted, puckered or even three-dimensional. Either may be a saddle. One under which a bond of the slab has parted counts apart, as reacted. Reactions, alloying and defects weren't searched for. But for their difference, the energies are of the lower of flat and heaped, and a positive binding is a gain.", "known_errors": "This method missed our own marks against measurements. In r²SCAN+rVV10, dimers' binding on metals had a median error of 47% (0.09 eV; always guessing the measured median gives 34%), too strong in 6 of 14, with the right sign in 10 of 11 changes over 0.1 eV. Lone atoms' binding, nearly all on metals, had a median error of 26% (0.53 eV; always guessing the measured median gives 15%), too strong in 21 of 26, with the right sign in 48 of 62 changes over 0.1 eV. Whether the flat cluster of six is the lower gave the observed wetting in 50 of 59 pairs, and wrongly said 'wets' in 9 and 'does not wet' in 0, while guessing that metals alone are wetted gets 50. No nitride, silica or passivated face was among these. A search of twice the effort from another seed, on 25 random pairs of this sort, ended over 0.1 eV lower for 8 of 129 structures and as much higher for 1 (by at most 1.2 eV, or 11% of that one's binding against free atoms). It found 6 forms that the first hadn't, and missed 3. With a denser mesh (and a metal one layer thicker) or a wider sheet, the binding per atom of 12 clusters of four against free atoms moved by at most 0.09 eV (2%). Heaped less flat moved by at most 0.11 eV (10% of its mean size), but for one case whose new search missed the lowest heap, by 2.0 eV.", "doubts": ["Some of these results are doubtful; see the notes after them."], "energies_eV": {"heaped less flat, for the whole cluster (positive if flat is lower)": {"r²SCAN+rVV10": -4.89, "RPBE": -5.24, "PBEsol": -5.27}, "binding per atom, against lone adatoms": {"r²SCAN+rVV10": 1.22, "RPBE": 1.22, "PBEsol": 0.9}, "binding of the last atom, against a lone adatom": {"r²SCAN+rVV10": 2.15, "RPBE": 2.13, "PBEsol": 1.5}, "energy per atom over the bulk metal": {"r²SCAN+rVV10": 3.03, "RPBE": 2.7, "PBEsol": 2.76}, "binding per atom, against free atoms": {"r²SCAN+rVV10": 5.33, "RPBE": 4.96, "PBEsol": 6.39}, "binding against two clusters, of 4 and 2 atoms": {"r²SCAN+rVV10": 1.8, "RPBE": 2.03, "PBEsol": 0.77}, "binding against two clusters, of 3 and 3 atoms": {"r²SCAN+rVV10": 3.03, "RPBE": 3.04, "PBEsol": 2.44}}, "agreement_on_the_sign": {"heaped less flat, for the whole cluster (positive if flat is lower)": "all 3 methods agree", "binding per atom, against lone adatoms": "all 3 methods agree"}, "reacted_over_the_lowest_intact_in_r²SCAN+rVV10_eV": -7.1, "structures_in_r²SCAN+rVV10": {"surface_cell_ang": [[10.35, 0.0], [-5.17, 8.96]], "flat": {"shape": "planar", "raised_atoms": 0, "distances_between_neighbours_ang": [2.26, 2.29, 2.39, 2.49, 2.5, 2.53, 2.55, 2.71, 2.71], "each_atom's_nearest_in_the_slab_ang": ["N 2.02, H 2.28", "N 2.01, H 2.27", "N 2.04, H 2.31", "N 2.00, H 2.16", "N 2.01, H 2.25", "N 2.05, H 2.28"], "heights_over_the_clean_slab's_highest_atom_but_H_ang": [2.15, 2.17, 2.25, 2.04, 2.15, 2.26], "largest_move_of_a_slab_atom_but_H_ang": 0.31, "bader_charge_e": 2.36, "atoms'_Hirshfeld_moments_muB": [0.5, 0.8, 0.0, -0.1, 0.9, -0.6], "moment_of_the_cell_muB": 1.5, "work_function_eV": 4.19, "binding_within_the_cluster_lifted_off_and_frozen_eV": 21.04, "binding_of_that_frozen_cluster_to_the_slab_eV": 6.03, "distance_to_its_periodic_image_ang": 5.6, "atoms_from_its_middle_ang": ["W -1.56 -0.92 -0.02", "W 0.51 -2.42 0.00", "W 2.44 -1.26 0.08", "W 0.50 0.29 -0.13", "W -1.91 1.54 -0.02", "W 0.02 2.77 0.09"], "nearest_slab_atoms_ang": ["N 0.60 0.28 -2.13", "N -2.26 1.83 -1.98", "N 0.43 -2.85 -1.97", "N -2.13 -1.29 -1.92", "N 3.04 -1.28 -1.87", "N 0.45 3.18 -1.86", "H 1.64 0.40 -1.96", "H -2.52 2.83 -1.77", "H -0.25 -3.62 -1.78", "H 1.33 3.64 -1.55", "H -2.90 -1.92 -1.57", "H 4.00 -0.97 -1.60", "H 3.04 1.80 -1.16", "H 3.04 -4.11 -1.13", "H -4.69 0.34 -1.13", "H -2.14 -4.17 -1.11"]}, "heaped": {"shape": "three-dimensional", "raised_atoms": 3, "distances_between_neighbours_ang": [2.37, 2.37, 2.41, 2.47, 2.48, 2.48, 2.54, 2.56, 2.75, 2.87, 2.93, 2.94], "each_atom's_nearest_in_the_slab_ang": ["N 2.14, N 2.14, N 2.19", "N 2.05, N 2.08, N 2.10", "N 2.09, N 2.15, N 2.22", "N 3.57", "H 3.44", "H 3.24"], "heights_over_the_clean_slab's_highest_atom_but_H_ang": [1.42, 1.15, 1.29, 3.5, 3.74, 3.53], "largest_move_of_a_slab_atom_but_H_ang": 0.8, "bader_charge_e": 2.34, "atoms'_Hirshfeld_moments_muB": [-0.1, 0.1, 0.0, 0.4, 0.4, 0.3], "moment_of_the_cell_muB": 1.1, "work_function_eV": 3.22, "binding_within_the_cluster_lifted_off_and_frozen_eV": 23.63, "binding_of_that_frozen_cluster_to_the_slab_eV": 8.32, "distance_to_its_periodic_image_ang": 7.7, "atoms_from_its_middle_ang": ["W -1.21 -0.11 -1.01", "W 1.16 -1.47 -1.29", "W 1.06 1.07 -1.15", "W 0.64 -0.83 1.06", "W -1.71 -0.13 1.30", "W 0.07 1.47 1.09"], "nearest_slab_atoms_ang": ["N -0.68 -1.88 -2.09", "N 2.66 -0.16 -1.88", "N -0.67 1.58 -2.20", "N 2.08 -3.10 -2.24", "N -3.00 -0.14 -2.29", "N 2.02 2.73 -2.27", "H -3.67 -0.14 -1.52", "H -1.06 -2.65 -1.53", "H 2.31 -3.74 -1.47", "H 2.26 3.31 -1.47", "H -1.11 2.41 -1.78", "H 3.48 -0.20 -1.29", "Ti 0.34 -0.13 -3.65", "Ti 3.00 -1.62 -3.47", "Ti 0.34 -3.18 -3.55", "Ti 2.99 1.30 -3.44", "Ti 0.36 2.88 -3.55", "Ti -2.28 1.37 -3.56", "Ti -2.27 -1.68 -3.53"]}, "reacted": {"shape": "planar", "distances_between_neighbours_ang": [2.58, 2.59, 2.7, 2.72, 2.76, 2.81, 2.87, 2.91, 2.98], "each_atom's_nearest_in_the_slab_ang": ["H 1.98, N 1.99, N 2.06, N 2.08", "H 1.87, H 1.94, N 2.01, N 2.11, N 2.13", "H 1.86, N 2.01, H 2.01, N 2.03, N 2.07", "H 1.77, H 1.92, N 2.00, N 2.12, N 2.14", "H 1.88, N 1.93, N 2.07, N 2.11", "H 1.92, N 1.96, H 1.97, N 1.99, N 2.13"], "heights_over_the_clean_slab's_highest_atom_but_H_ang": [1.06, 1.16, 1.16, 1.19, 1.11, 1.14], "slab_bonds_parted": {"H–N": 5, "N–Ti": 2}, "largest_move_of_a_slab_atom_but_H_ang": 0.95, "bader_charge_e": 7.43, "atoms'_Hirshfeld_moments_muB": [0.0, 0.0, 0.0, 0.0, 0.0, 0.3], "moment_of_the_cell_muB": 0.4, "work_function_eV": 4.11, "distance_to_its_periodic_image_ang": 5.5, "atoms_from_its_middle_ang": ["W -0.93 1.35 -0.08", "W 1.70 0.10 0.02", "W -0.83 -1.46 0.03", "W -3.14 -0.01 0.05", "W 1.61 2.68 -0.03", "W 1.59 -2.65 0.00"], "nearest_slab_atoms_ang": ["H -4.18 0.44 1.42", "H 0.20 -2.28 1.34", "H 1.44 1.41 1.34", "H -1.59 -0.01 1.20", "H 2.14 -1.31 1.27", "N -0.07 3.01 -0.93", "N 2.71 -1.43 -1.05", "N 0.05 -0.05 -1.11", "N -0.09 -3.11 -0.97", "N -2.59 -1.65 -0.96", "N 3.23 1.47 -0.48", "N -2.86 2.04 -0.43", "N 2.52 4.35 -0.95", "N 2.58 -4.28 -0.96", "N -5.00 -0.09 -1.00", "H 2.62 4.96 -0.13", "H 3.08 -4.67 -0.16", "H -5.62 -0.29 -0.22", "Ti 0.90 -1.57 -2.25", "H 4.04 1.55 0.16", "Ti 0.89 1.49 -2.34", "H -3.27 2.70 0.23", "Ti -1.77 2.97 -2.13", "Ti -1.70 -0.01 -2.36", "Ti 3.44 0.06 -2.15", "Ti -4.16 1.51 -2.04", "Ti 3.46 2.89 -2.15", "Ti -1.70 -3.06 -2.21", "Ti -4.20 -1.54 -2.20", "Ti 0.79 4.45 -2.23", "Ti 0.83 -4.45 -2.20", "Ti 3.53 -2.90 -2.23"]}}, "lone_adatom": {"binding_against_the_free_atom_eV": {"r²SCAN+rVV10": 4.11, "RPBE": 3.74, "PBEsol": 5.48}, "in_r²SCAN+rVV10": {"each_atom's_nearest_in_the_slab_ang": ["N 1.94, N 1.94, N 1.94"], "heights_over_the_clean_slab's_highest_atom_but_H_ang": [0.89], "largest_move_of_a_slab_atom_but_H_ang": 0.25, "bader_charge_e": 1.07, "atoms'_Hirshfeld_moments_muB": [0.0], "moment_of_the_cell_muB": 0.0, "work_function_eV": 2.71}}, "free_atom's_unpaired_electrons": {"r²SCAN+rVV10": 6.0, "RPBE": 6.0, "PBEsol": 6.0}, "bulk_metal_cohesive_energy_eV": {"r²SCAN+rVV10": 8.35, "RPBE": 7.66, "PBEsol": 9.14}, "clean_slab_in_r²SCAN+rVV10": {"work_function_eV": 2.51}, "other_runs": "Those of the lone adatom, the clean slab and the other references are in this pair's record of two atoms, and each smaller cluster's in its own.", "notes_on_the_results": {"doubts": ["With 4 and 6 W a learned potential gave a lower structure that came too near its periodic image, such as an endless chain, so a larger cell may hold a lower and longer shape.", "With 1, 2, 3, 4, 5 and 6 W a reacted structure lies lower in r²SCAN+rVV10, so the intact ones that the energies use are only metastable."]}, "run_times": ["relaxations with a learned potential, and not DFT, 4 runs (126 atoms): 1 to 41 s each on one shared H100.", "search for a cluster's structures on the learned potential PET-MAD-S v1.6.0 (126 atoms): 1,590 s on 8 vCPUs (AMD EPYC).", "search for a cluster's structures on the learned potential PET-OMat-S v1.0.0 (126 atoms): 1,170 s on 8 vCPUs (AMD EPYC).", "r²SCAN+rVV10 points of a first look at a cluster (first steps chosen on PET-MAD-S v1.6.0, corrected to them), in the DFT code, 4 runs (126 atoms): 229 to 425 s each on 16 vCPUs (AMD EPYC).", "r²SCAN+rVV10 points of a first look at a cluster (first steps chosen on PET-OMat-S v1.0.0, corrected to them), in the DFT code, 7 runs (126 atoms): 204 to 757 s each on 16 vCPUs (AMD EPYC).", "r²SCAN+rVV10 points of a first look at a cluster, in the DFT code, 9 runs (126 atoms): 128 to 362 s each on 16 vCPUs (AMD EPYC).", "r²SCAN+rVV10 points that relax a cluster (first steps chosen on PET-OMat-S v1.0.0, corrected to them), in the DFT code, 2 runs (126 atoms): 240 to 507 s each on 16 vCPUs (AMD EPYC).", "r²SCAN+rVV10 points that relax a cluster (first steps chosen on PET-OMat-S v1.0.0, corrected to them), in the DFT code (126 atoms): 237 s on 8 vCPUs (AMD EPYC).", "r²SCAN+rVV10 points that relax a cluster, with the search for lower states (first steps chosen on PET-OMat-S v1.0.0, corrected to them), in the DFT code, 3 runs (126 atoms): 892 to 2,505 s each on 32 vCPUs (AMD EPYC, Intel Xeon).", "search for a cluster's structures at the lone adatom's depth, on the learned potential PET-MAD-S v1.6.0, 2 runs (126 atoms): 152 to 255 s each on 16 vCPUs (Intel Xeon).", "search for a cluster's structures at the lone adatom's depth, on the learned potential PET-OMat-S v1.0.0, 2 runs (126 atoms): 155 to 211 s each on 16 vCPUs (AMD EPYC).", "r²SCAN+rVV10 points of a first look at a cluster (first steps chosen on PET-MAD-S v1.6.0, corrected to them), in the DFT code (126 atoms): 45 s on one H100.", "r²SCAN+rVV10 points of a first look at a cluster (first steps chosen on PET-OMat-S v1.0.0, corrected to them), in the DFT code (126 atoms): 27 s on one H100.", "r²SCAN+rVV10 points that relax a cluster (first steps chosen on PET-MAD-S v1.6.0, corrected to them), in the DFT code (126 atoms): 27 s on one H100.", "r²SCAN+rVV10 points that relax a cluster (first steps chosen on PET-OMat-S v1.0.0, corrected to them), in the DFT code (126 atoms): 21 s on one H100.", "r²SCAN+rVV10 points that relax a cluster, with the search for lower states (first steps chosen on PET-MAD-S v1.6.0, corrected to them), in the DFT code (126 atoms): 67 s on one H100.", "RPBE points that relax a cluster, with the search for lower states (first steps chosen on PET-OMat-S v1.0.0, corrected to them), in the DFT code, 2 runs (126 atoms): 648 to 1,090 s each on 32 vCPUs (AMD EPYC).", "PBEsol points that relax a cluster, with the search for lower states (first steps chosen on PET-OMat-S v1.0.0, corrected to them), in the DFT code, 2 runs (126 atoms): 530 to 958 s each on 32 vCPUs (AMD EPYC).", "r²SCAN+rVV10 single points of a cluster lifted off its slab, with the search for lower states, in the DFT code, 2 runs (6 atoms): 511 to 616 s each on 8 vCPUs (AMD EPYC)."]}